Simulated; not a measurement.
{"material": "P2₁2₁2₁ BaGeO₃(001) on R-3c IrF₃(11-20)", "family": "junctions of semiconductors and insulators", "design": {"substrate": "IrF3", "film": "BaGeO3", "fit": 1}, "method": "One abrupt interface between two stoichiometric slabs in vacuum, at 0 K, with the film strained to the substrate. Indices are on the axes of each space group's standard setting. Each crystal was relaxed beforehand in r²SCAN+rVV10 in VASP. The learned potential PET-MAD ranked its faces and endings, and with D3 chose the arrangement, and but for magnetic metals and some other magnets set the film's thinning and inner displacements and each slab's far face, which DFT holds as they are. r²SCAN+rVV10 in our DFT code (PAW, 480 eV, dipole correction) relaxed up to 6 Å on each side of the interface, and the same atoms of each slab alone, for up to three pairs of endings. The values are those of the pair with the highest work of separation less the cost of its two cuts, which is the potential's less what the bare slabs gain in DFT. Band edges are those of the unstrained bulk crystals in HSE06, plus any spin–orbit shift from r²SCAN in VASP, lined up by the atoms' potentials in each slab's middle, and followed to the interface along any field there.", "check_against_measurements": {"summary": "The valence offsets were compared with published measurements on 103 pairs, whatever face was measured, and the conduction offsets on 40, many of them derived from measured gaps. They were 0.91 and 0.93 eV off (root mean square). Half of the valence offsets were within 0.38 eV, but 19 missed by over 1 eV, and the worst by 3.9 eV. Sorted afterwards, those with a face that is said to be made neutral by a partly filled plane, or with a warning of a field, did no better than predicting no change, and those with a gap of over 6 eV were about 1.2 eV off. The work and the dipole are unchecked. About a fifth of the library was added after this comparison: most of its magnets, ordered alloys and semimetals, every crystal of over 24 atoms, and those with Pr, Nd or a noble gas.", "properties": {"valence offset": {"bar": "missed, with a mean error in a change of 0.92 eV, against a bar of 0.35 and 1.76 for predicting no change", "least_change_taken_as_resolved": "0.95 eV"}, "conduction offset": {"bar": "missed, with a mean error in a change of 0.70 eV, against a bar of 0.35 and 1.42 for predicting no change", "least_change_taken_as_resolved": "0.95 eV"}}}, "known_limit": "Our DFT code often warns that a k-mesh, which is shifted off Γ, lacks the crystal's symmetry. For 107 bulk crystals with that warning, the HSE06 gaps were within 0.1 eV of VASP's. Its effect on the slabs is untested.", "warnings": ["Nothing tests how far the two crystals would react in time, or whether this interface could be grown. Other faces, endings or oxygen contents can give very different values."], "caution": "Some of these results are doubtful; see the notes after them.", "substrate": {"formula": "IrF3", "space_group": "R-3c", "lattice_lengths_A": [4.888, 4.888, 13.604], "face": "(11-20)", "cells_in_the_ending": 1, "outer_planes_before_relaxing": "F₃, Ir₂ at 0.9 Å, F₃ at 1.7 Å, F₃ at 2.5 Å", "on_the_relaxed_bare_face": "each element's outermost atom lies at a depth of 0.0 Å for F and 1.3 Å for Ir", "hse06_gap_eV": 3.23, "r2scan_rvv10_gap_without_spin_orbit_coupling_eV": 1.74, "spin_orbit_coupling_included": true, "bare_ionisation_energy_eV": 8.52, "bare_electron_affinity_eV": 5.29}, "film": {"formula": "BaGeO3", "space_group": "P2_12_12_1", "lattice_lengths_A": [4.594, 5.7, 12.793], "face": "(001)", "cells_in_the_ending": 1, "outer_planes_before_relaxing": "O, Ba at 0.5 Å, GeO at 1.2 Å, O at 1.6 Å", "on_the_relaxed_bare_face": "each element's outermost atom lies at a depth of 0.0 Å for O, 0.4 Å for Ba and 1.2 Å for Ge", "note": "The lattice lengths are the unstrained crystal's, and the bare levels the strained film's.", "hse06_gap_eV": 5.51, "r2scan_rvv10_gap_without_spin_orbit_coupling_eV": 4.32, "spin_orbit_coupling_included": true, "bare_ionisation_energy_eV": 6.58, "bare_electron_affinity_eV": 1.08}, "fit": "3 cells of BaGeO₃(001) on 2 of IrF₃(11-20), with [1-10] along [2-201], in 76.8 Å² and 218 atoms; the film is strained by −1.0% and −1.3% in the plane and +1.0% along its normal", "values": {"valence_offset_eV": -2.83, "conduction_offset_eV": -0.55, "work_of_separation_J_per_m2": 1.63, "shortest_distance_across_A": 2.06, "interface_dipole_eV": -4.77, "alignment": "staggered (type II), with the lower conduction edge in BaGeO₃ and the higher valence edge in IrF₃"}, "standard_errors": {}, "definitions": {"valence_offset_eV": "The film's valence edge less the substrate's.", "conduction_offset_eV": "The film's conduction edge less the substrate's.", "work_of_separation_J_per_m2": "The energy to part the interface into two relaxed slabs, with the film still strained.", "shortest_distance_across_A": "The shortest distance between an atom of the substrate and one of the film.", "interface_dipole_eV": "How far joining raises the film's levels against the substrate's, from where a common vacuum level puts them."}, "search": ["the learned potential PET-MAD, with D3's dispersion, relaxed 32 placings of 3 pairs of endings, and has a work of separation of 1.62 J/m² for this one", "IrF₃ ends, before relaxing and in one cell of its face, in F₃, Ir₂ at 0.9 Å, F₃ at 1.7 Å, F₃ at 2.5 Å", "BaGeO₃ ends, before relaxing and in one cell of its face, in O, Ba at 0.5 Å, GeO at 1.2 Å, O at 1.6 Å", "BaGeO₃ is chiral, and the search may have laid it in either hand"], "other_endings": ["in the same DFT with IrF₃ ending in F₂, F at 0.8 Å, Ir₂ at 1.7 Å, F₃ at 2.5 Å (the cut goes through a plane of F₃, and leaves it partly filled, with F₂), which ranks 0.56 J/m² behind: valence offset −0.71 eV, conduction offset +1.57 eV, dipole −2.27 eV and work of separation 1.05 J/m², with a bare ionisation energy of 8.15 eV for IrF₃ and O–Ir nearest across (its joined cell's furthest atom, of F, moved 1.96 Å; less sure, for states deep in a bare slab's gap, a rearranged joined cell and a rearranged bare slab)", "in the same DFT with IrF₃ ending in F, F₂ at 0.8 Å, Ir₂ at 1.7 Å, F₃ at 2.5 Å (the cut goes through a plane of F₃, and leaves it partly filled, with F), which ranks 0.63 J/m² behind: valence offset −0.16 eV, conduction offset +2.12 eV, dipole −1.92 eV and work of separation 0.84 J/m², with a bare ionisation energy of 8.35 eV for IrF₃ and O–Ir nearest across (its joined cell's furthest atom, of F, moved 1.97 Å; less sure, for a field in a slab, next to no gap in the joined cell, states deep in a bare slab's gap, a rearranged joined cell and a rearranged bare slab)"], "bonding": "shortest distance across 2.06 Å (O–Ir, the film's atom first); contacts within 1.17 times their covalent radii and 0.7 Å of both atoms' shortest: O–Ir 5.2 per nm² at 2.06–2.10 Å, Ba–F 9.1 per nm² at 2.42–2.79 Å", "structure": {"cell_A": [[0.867, 7.188, 0.0], [-10.682, 0.0, 0.0], [0.0, 0.0, 51.2]], "symbols": "F F F Ir Ir F F F F F F Ir Ir F F F F F F Ir Ir F F F F F F Ir Ir F F F F F F Ir Ir F F F F F F Ir Ir F F F F F F Ir Ir F F F F F F Ir Ir F F F F F F Ir Ir F F F F F F Ir Ir F F F F F F Ir Ir F F F F F F Ir Ir F F F F F F Ir Ir F F F F F F Ir Ir F F F F F F Ir Ir F F F F F F Ir Ir F F F O Ba O Ge O O Ge O Ba O O Ba O Ge O O Ge O Ba O O Ba O Ge O O Ge O Ba O O Ba O Ge O O Ge O Ba O O Ba O Ge O O Ge O Ba O O Ba O Ge O O Ge O Ba O O Ba O Ge O O Ge O Ba O O Ba O Ge O O Ge O Ba O O Ba O Ge O O Ge O Ba O", "substrate_atoms": 128, "positions_from_the_learned_potential_A": [[-2.03, 5.41, 6.97], [-0.95, 2.8, 6.71], [-3.94, 0.85, 6.71], [-2.67, 0.03, 7.86], [-2.24, 3.6, 7.86], [-3.96, 4.28, 8.74], [-0.09, 6.5, 8.74], [-2.44, 1.81, 8.75], [-10.46, 1.8, 9.47], [-2.69, 6.59, 9.52], [-1.35, 4.2, 9.54], [0.41, 3.6, 10.35], [-9.8, 7.19, 10.35], [-1.71, 0.61, 11.17], [-3.2, 2.99, 11.16], [0.65, 5.39, 11.22], [-2.02, 5.39, 11.95], [-0.52, 2.95, 12.01], [-4.38, 0.65, 12.0], [-1.8, 7.19, 12.82], [-2.24, 3.59, 12.82], [-3.97, 4.23, 13.61], [-0.07, 6.55, 13.61], [-2.45, 1.8, 13.69], [0.22, 1.8, 14.4], [-2.74, 6.55, 14.48], [-1.3, 4.23, 14.48], [0.43, 3.59, 15.27], [0.87, 7.19, 15.27], [-1.73, 0.64, 16.06], [-3.18, 2.96, 16.06], [0.65, 5.39, 16.13], [-2.02, 5.39, 16.85], [-0.51, 2.96, 16.92], [-4.4, 0.64, 16.92], [-1.8, 7.19, 17.71], [-2.24, 3.59, 17.71], [-3.97, 4.23, 18.5], [-0.07, 6.55, 18.5], [-2.45, 1.8, 18.58], [0.22, 1.8, 19.29], [-2.74, 6.55, 19.37], [-1.3, 4.23, 19.37], [0.43, 3.59, 20.16], [0.87, 7.19, 20.16], [-1.75, 0.59, 20.91], [-3.18, 3.0, 20.96], [0.64, 5.39, 21.03], [-2.0, 5.48, 21.79], [-0.62, 2.93, 21.73], [-4.39, 0.67, 21.81], [-2.65, 0.09, 22.64], [-2.26, 3.67, 22.61], [-4.0, 4.24, 23.41], [-0.04, 6.65, 23.46], [-2.53, 1.9, 23.46], [-0.71, 1.44, 25.17], [-2.64, 6.99, 24.41], [-1.33, 4.31, 24.28], [-4.98, 3.71, 25.1], [-5.36, 0.17, 25.17], [-0.75, 6.23, 26.23], [-3.33, 2.98, 25.9], [-4.16, 5.45, 25.73], [-7.38, 5.41, 6.97], [-6.29, 2.8, 6.71], [-9.28, 0.85, 6.71], [-8.01, 0.03, 7.86], [-7.58, 3.6, 7.86], [-9.3, 4.28, 8.74], [-5.43, 6.5, 8.74], [-7.78, 1.81, 8.75], [-5.12, 1.8, 9.47], [-8.03, 6.59, 9.52], [-6.69, 4.2, 9.54], [-4.93, 3.6, 10.35], [-4.45, 7.19, 10.35], [-7.05, 0.61, 11.17], [-8.54, 2.99, 11.16], [-4.69, 5.39, 11.22], [-7.36, 5.39, 11.95], [-5.86, 2.95, 12.01], [-9.72, 0.65, 12.0], [-7.14, 7.19, 12.82], [-7.58, 3.59, 12.82], [-9.31, 4.23, 13.61], [-5.41, 6.55, 13.61], [-7.79, 1.8, 13.69], [-5.12, 1.8, 14.4], [-8.08, 6.55, 14.48], [-6.64, 4.23, 14.48], [-4.91, 3.59, 15.27], [-4.47, 7.19, 15.27], [-7.07, 0.64, 16.06], [-8.52, 2.96, 16.06], [-4.69, 5.39, 16.13], [-7.36, 5.39, 16.85], [-5.85, 2.96, 16.92], [-9.74, 0.64, 16.92], [-7.14, 7.19, 17.71], [-7.58, 3.59, 17.71], [-9.31, 4.23, 18.5], [-5.41, 6.55, 18.5], [-7.79, 1.8, 18.58], [-5.12, 1.8, 19.29], [-8.08, 6.55, 19.37], [-6.64, 4.23, 19.37], [-4.91, 3.59, 20.16], [-4.47, 7.19, 20.16], [-7.08, 0.58, 20.94], [-8.53, 2.91, 20.95], [-4.7, 5.39, 21.02], [-7.48, 5.35, 21.81], [-5.85, 3.1, 21.87], [-9.73, 0.6, 21.83], [-7.12, 7.16, 22.62], [-7.67, 3.52, 22.65], [-9.57, 3.45, 23.36], [-5.34, 6.63, 23.45], [-7.76, 1.73, 23.47], [-5.56, 1.98, 24.4], [-7.98, 6.79, 24.36], [-6.76, 4.3, 24.3], [0.17, 3.27, 25.19], [-9.76, 6.7, 25.27], [-7.07, 0.23, 26.08], [-9.05, 2.15, 25.92], [-9.28, 4.8, 25.34], [-3.94, 4.16, 44.49], [-2.74, 6.65, 44.07], [-2.4, 1.7, 43.5], [-3.05, 3.28, 43.34], [-5.4, 1.86, 42.99], [-3.7, 3.42, 41.63], [-5.28, 2.6, 41.35], [-2.57, 6.29, 41.28], [-2.1, 1.34, 40.53], [-5.0, 1.53, 40.03], [-1.65, 0.28, 38.15], [-5.71, 2.44, 37.66], [-3.1, 2.66, 36.98], [-2.46, 1.06, 36.85], [-3.91, 0.03, 36.51], [-1.75, 0.84, 35.2], [-3.17, 6.49, 34.87], [-5.9, 2.8, 34.72], [-3.38, 2.96, 34.05], [-4.35, 0.39, 33.57], [-3.88, 3.91, 31.44], [-2.64, 6.41, 31.22], [-2.59, 1.43, 30.46], [-3.06, 3.06, 30.18], [-5.84, 2.26, 29.56], [-3.74, 3.22, 28.51], [-5.17, 2.33, 27.88], [-2.56, 5.92, 28.35], [-2.04, 1.14, 27.5], [-4.73, 0.86, 27.05], [-7.79, 1.77, 44.49], [-6.59, 4.25, 44.07], [-5.39, 6.49, 43.5], [-6.9, 0.88, 43.34], [-8.38, 6.65, 42.99], [-7.55, 1.03, 41.63], [-9.13, 0.2, 41.35], [-6.42, 3.89, 41.28], [-5.08, 6.14, 40.53], [-7.98, 6.32, 40.03], [-4.63, 5.07, 38.15], [-9.56, 0.04, 37.66], [-6.95, 0.26, 36.98], [-5.44, 5.85, 36.85], [-6.9, 4.82, 36.51], [-4.74, 5.63, 35.2], [-7.02, 4.09, 34.87], [-9.75, 0.4, 34.72], [-7.23, 0.56, 34.05], [-7.34, 5.18, 33.57], [-7.7, 1.64, 31.6], [-6.56, 4.3, 31.34], [-5.24, 6.65, 30.52], [-6.93, 0.96, 30.23], [-8.27, 6.36, 29.85], [-7.68, 0.89, 28.59], [-9.32, 0.21, 28.36], [-6.02, 3.49, 26.89], [-5.09, 5.87, 27.99], [-8.59, 6.44, 26.94], [-0.09, 6.56, 44.49], [-10.44, 1.86, 44.07], [-9.24, 4.09, 43.5], [-9.89, 5.67, 43.34], [-1.55, 4.25, 42.99], [0.15, 5.82, 41.63], [-1.43, 4.99, 41.35], [-10.27, 1.5, 41.28], [-8.93, 3.74, 40.53], [-1.15, 3.93, 40.03], [-8.48, 2.68, 38.15], [-1.86, 4.84, 37.66], [-9.93, 5.05, 36.98], [-9.29, 3.46, 36.85], [-0.06, 2.43, 36.51], [-8.59, 3.24, 35.2], [-0.19, 1.7, 34.87], [-2.05, 5.19, 34.72], [0.47, 5.35, 34.05], [-0.5, 2.78, 33.57], [0.09, 6.33, 31.63], [0.13, 1.81, 31.23], [-9.12, 3.93, 30.63], [-9.78, 5.5, 30.36], [-1.5, 3.87, 29.81], [0.16, 5.64, 28.75], [-1.31, 4.75, 28.2], [-10.37, 1.5, 28.68], [-8.69, 3.63, 27.81], [-0.73, 3.52, 27.07]], "relaxed_positions_A": [[-2.03, 5.41, 6.97], [-0.95, 2.8, 6.71], [-3.94, 0.85, 6.71], [-2.67, 0.03, 7.86], [-2.24, 3.6, 7.86], [-3.96, 4.28, 8.74], [-0.09, 6.5, 8.74], [-2.44, 1.81, 8.75], [-10.46, 1.8, 9.47], [-2.69, 6.59, 9.52], [-1.35, 4.2, 9.54], [0.41, 3.6, 10.35], [-9.8, 7.19, 10.35], [-1.71, 0.61, 11.17], [-3.2, 2.99, 11.16], [0.65, 5.39, 11.22], [-2.02, 5.39, 11.95], [-0.52, 2.95, 12.01], [-4.38, 0.65, 12.0], [-1.8, 7.19, 12.82], [-2.24, 3.59, 12.82], [-3.97, 4.23, 13.61], [-0.07, 6.55, 13.61], [-2.45, 1.8, 13.69], [0.22, 1.8, 14.4], [-2.74, 6.55, 14.48], [-1.3, 4.23, 14.48], [0.43, 3.59, 15.27], [0.87, 7.19, 15.27], [-1.73, 0.64, 16.06], [-3.18, 2.96, 16.06], [0.65, 5.39, 16.13], [-2.02, 5.39, 16.85], [-0.51, 2.96, 16.92], [-4.4, 0.64, 16.92], [-1.8, 7.19, 17.71], [-2.24, 3.59, 17.71], [-3.97, 4.23, 18.5], [-0.07, 6.55, 18.5], [-2.45, 1.8, 18.58], [0.22, 1.8, 19.29], [-2.74, 6.55, 19.37], [-1.3, 4.23, 19.37], [0.43, 3.59, 20.16], [0.87, 7.19, 20.16], [-1.76, 0.58, 20.9], [-3.17, 2.99, 20.95], [0.66, 5.39, 21.03], [-1.97, 5.47, 21.77], [-0.64, 2.92, 21.72], [-4.39, 0.68, 21.81], [-2.65, 0.09, 22.63], [-2.27, 3.68, 22.6], [-4.02, 4.26, 23.4], [-0.03, 6.65, 23.45], [-2.6, 1.91, 23.45], [-0.73, 1.43, 25.11], [-2.62, 7.0, 24.41], [-1.36, 4.34, 24.27], [-4.99, 3.75, 25.1], [-5.35, 0.21, 25.15], [-0.74, 6.2, 26.2], [-3.33, 3.04, 25.89], [-4.1, 5.48, 25.66], [-7.38, 5.41, 6.97], [-6.29, 2.8, 6.71], [-9.28, 0.85, 6.71], [-8.01, 0.03, 7.86], [-7.58, 3.6, 7.86], [-9.3, 4.28, 8.74], [-5.43, 6.5, 8.74], [-7.78, 1.81, 8.75], [-5.12, 1.8, 9.47], [-8.03, 6.59, 9.52], [-6.69, 4.2, 9.54], [-4.93, 3.6, 10.35], [-4.45, 7.19, 10.35], [-7.05, 0.61, 11.17], [-8.54, 2.99, 11.16], [-4.69, 5.39, 11.22], [-7.36, 5.39, 11.95], [-5.86, 2.95, 12.01], [-9.72, 0.65, 12.0], [-7.14, 7.19, 12.82], [-7.58, 3.59, 12.82], [-9.31, 4.23, 13.61], [-5.41, 6.55, 13.61], [-7.79, 1.8, 13.69], [-5.12, 1.8, 14.4], [-8.08, 6.55, 14.48], [-6.64, 4.23, 14.48], [-4.91, 3.59, 15.27], [-4.47, 7.19, 15.27], [-7.07, 0.64, 16.06], [-8.52, 2.96, 16.06], [-4.69, 5.39, 16.13], [-7.36, 5.39, 16.85], [-5.85, 2.96, 16.92], [-9.74, 0.64, 16.92], [-7.14, 7.19, 17.71], [-7.58, 3.59, 17.71], [-9.31, 4.23, 18.5], [-5.41, 6.55, 18.5], [-7.79, 1.8, 18.58], [-5.12, 1.8, 19.29], [-8.08, 6.55, 19.37], [-6.64, 4.23, 19.37], [-4.91, 3.59, 20.16], [-4.47, 7.19, 20.16], [-7.08, 0.61, 20.93], [-8.53, 2.9, 20.94], [-4.68, 5.39, 21.02], [-7.4, 5.35, 21.78], [-5.85, 3.09, 21.87], [-9.72, 0.59, 21.83], [-7.11, 7.17, 22.61], [-7.67, 3.54, 22.63], [-9.59, 3.51, 23.32], [-5.31, 6.66, 23.44], [-7.83, 1.75, 23.46], [-5.64, 2.02, 24.43], [-7.95, 6.75, 24.35], [-6.77, 4.33, 24.28], [0.14, 3.28, 25.14], [-9.74, 6.69, 25.25], [-7.07, 0.36, 26.05], [-9.09, 2.15, 25.85], [-9.29, 4.8, 25.29], [-3.94, 4.14, 44.41], [-2.74, 6.62, 43.99], [-2.4, 1.67, 43.42], [-3.06, 3.25, 43.25], [-5.4, 1.83, 42.91], [-3.7, 3.4, 41.55], [-5.28, 2.57, 41.27], [-2.57, 6.26, 41.2], [-2.1, 1.32, 40.45], [-5.0, 1.5, 39.95], [-1.65, 0.25, 38.07], [-5.71, 2.41, 37.58], [-3.1, 2.63, 36.9], [-2.46, 1.04, 36.76], [-3.91, 0.01, 36.43], [-1.75, 0.82, 35.12], [-3.17, 6.46, 34.78], [-5.9, 2.77, 34.64], [-3.38, 2.93, 33.97], [-4.35, 0.36, 33.49], [-3.86, 3.9, 31.43], [-2.63, 6.39, 31.11], [-2.57, 1.44, 30.45], [-3.05, 3.06, 30.15], [-5.83, 2.22, 29.55], [-3.75, 3.23, 28.5], [-5.17, 2.33, 27.87], [-2.58, 5.92, 28.3], [-2.06, 1.16, 27.4], [-4.72, 0.87, 27.04], [-7.79, 1.74, 44.41], [-6.59, 4.23, 43.99], [-5.39, 6.46, 43.42], [-6.91, 0.86, 43.25], [-8.38, 6.62, 42.91], [-7.55, 1.0, 41.55], [-9.13, 0.17, 41.27], [-6.42, 3.86, 41.2], [-5.08, 6.11, 40.45], [-7.98, 6.3, 39.95], [-4.64, 5.05, 38.07], [-9.56, 0.02, 37.58], [-6.95, 0.23, 36.9], [-5.45, 5.83, 36.76], [-6.9, 4.8, 36.43], [-4.74, 5.61, 35.12], [-7.02, 4.06, 34.78], [-9.75, 0.37, 34.64], [-7.23, 0.54, 33.97], [-7.34, 5.15, 33.49], [-7.69, 1.61, 31.57], [-6.56, 4.3, 31.24], [-5.25, 6.61, 30.47], [-6.94, 0.92, 30.19], [-8.28, 6.35, 29.82], [-7.7, 0.89, 28.57], [-9.33, 0.18, 28.31], [-6.04, 3.49, 26.88], [-5.14, 5.88, 27.88], [-8.55, 6.38, 26.91], [-0.09, 6.53, 44.41], [-10.44, 1.83, 43.99], [-9.24, 4.07, 43.42], [-9.89, 5.65, 43.25], [-1.55, 4.23, 42.91], [0.15, 5.79, 41.55], [-1.43, 4.97, 41.27], [-10.27, 1.47, 41.2], [-8.93, 3.71, 40.45], [-1.15, 3.9, 39.95], [-8.48, 2.65, 38.07], [-1.86, 4.81, 37.58], [-9.93, 5.02, 36.9], [-9.3, 3.43, 36.76], [-0.06, 2.4, 36.43], [-8.59, 3.21, 35.12], [-0.19, 1.67, 34.78], [-2.05, 5.17, 34.64], [0.47, 5.33, 33.97], [-0.5, 2.76, 33.49], [0.08, 6.3, 31.59], [0.13, 1.77, 31.14], [-9.13, 3.9, 30.59], [-9.8, 5.47, 30.31], [-1.5, 3.89, 29.77], [0.14, 5.65, 28.71], [-1.32, 4.77, 28.13], [-10.39, 1.48, 28.59], [-8.69, 3.61, 27.75], [-0.73, 3.52, 27.04]], "largest_force_eV_per_A": 0.075}, "notes_on_the_results": {"warnings": ["Alone, the slab of IrF₃ carries a field, by which its bare levels were moved 0.15 eV.", "Alone, the slab of IrF₃ has states deep in its gap, as a face that isn't fully reconstructed does. Its bare levels, the dipole and the work may therefore be far from a real surface's, and so may the line-up where the crystals hardly bond.", "The joined cell has rearranged, moving an atom of F in IrF₃ by 1.7 Å and an atom of O in BaGeO₃ by 1.4 Å, and another search could end elsewhere.", "Alone, the slab of IrF₃ has rearranged, moving an atom of F by 2.0 Å. Its bare levels are that slab's, and the work is measured against it."]}, "run_times": ["structure search with the learned potential PET-MAD and D3 (218 atoms): 1,064 s on 16 vCPUs (AMD EPYC).", "r²SCAN+rVV10 potentials and edges of a bulk crystal in our DFT code, 2 runs (8 to 20 atoms): 5 to 19 s each on 16 vCPUs (AMD EPYC).", "HSE06 band edges of a bulk crystal in our DFT code (8 atoms): 9 s on 16 vCPUs (AMD EPYC).", "HSE06 band edges of a bulk crystal in our DFT code (20 atoms): 12 s on 60 vCPUs (AMD EPYC).", "r²SCAN+rVV10 relaxation of a slab in our DFT code, 7 runs (90 to 218 atoms): 69 to 2,338 s each on 16 vCPUs (AMD EPYC, Intel Xeon).", "r²SCAN+rVV10 single point of a slab in our DFT code, 7 runs (90 to 218 atoms): 47 to 711 s each on 16 vCPUs (AMD EPYC, Intel Xeon)."]}